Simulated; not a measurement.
{"material": "C2/m As₂Te₃(100) on P6₃/mmc MoSe₂(0001)", "family": "junctions of semiconductors and insulators", "design": {"substrate": "MoSe2", "film": "As2Te3", "fit": 1}, "method": "One abrupt interface between two stoichiometric slabs in vacuum, at 0 K, with the film strained to the substrate. Indices are on the axes of each space group's standard setting. Each crystal was relaxed beforehand in r²SCAN+rVV10 in VASP. The learned potential PET-MAD ranked its faces and endings, and with D3 chose the arrangement, and but for magnetic metals and some other magnets set the film's thinning and inner displacements and each slab's far face, which DFT holds as they are. r²SCAN+rVV10 in our DFT code (PAW, 480 eV, dipole correction) relaxed up to 6 Å on each side of the interface, and the same atoms of each slab alone, for up to three pairs of endings. The values are those of the pair with the highest work of separation less the cost of its two cuts, which is the potential's less what the bare slabs gain in DFT. Band edges are those of the unstrained bulk crystals in HSE06, plus any spin–orbit shift from r²SCAN in VASP, lined up by the atoms' potentials in each slab's middle, and followed to the interface along any field there.", "check_against_measurements": {"summary": "The valence offsets were compared with published measurements on 103 pairs, whatever face was measured, and the conduction offsets on 40, many of them derived from measured gaps. They were 0.91 and 0.93 eV off (root mean square). Half of the valence offsets were within 0.38 eV, but 19 missed by over 1 eV, and the worst by 3.9 eV. Sorted afterwards, those with a face that is said to be made neutral by a partly filled plane, or with a warning of a field, did no better than predicting no change, and those with a gap of over 6 eV were about 1.2 eV off. The work and the dipole are unchecked. About a fifth of the library was added after this comparison: most of its magnets, ordered alloys and semimetals, every crystal of over 24 atoms, and those with Pr, Nd or a noble gas.", "properties": {"valence offset": {"bar": "missed, with a mean error in a change of 0.92 eV, against a bar of 0.35 and 1.76 for predicting no change", "least_change_taken_as_resolved": "0.95 eV"}, "conduction offset": {"bar": "missed, with a mean error in a change of 0.70 eV, against a bar of 0.35 and 1.42 for predicting no change", "least_change_taken_as_resolved": "0.95 eV"}}}, "known_limit": "Our DFT code often warns that a k-mesh, which is shifted off Γ, lacks the crystal's symmetry. For 107 bulk crystals with that warning, the HSE06 gaps were within 0.1 eV of VASP's. Its effect on the slabs is untested.", "warnings": ["Spin–orbit coupling may close or invert As₂Te₃'s gap, which these edges don't allow for, so they may be out by a few tenths of an eV.", "Nothing tests how far the two crystals would react in time, or whether this interface could be grown. Other faces, endings or oxygen contents can give very different values."], "substrate": {"formula": "MoSe2", "space_group": "P6_3/mmc", "lattice_lengths_A": [3.31, 3.31, 13.126], "face": "(0001)", "cells_in_the_ending": 1, "outer_planes_before_relaxing": "Se, Mo at 1.7 Å", "on_the_relaxed_bare_face": "each element's outermost atom lies at a depth of 0.0 Å for Se and 1.7 Å for Mo", "hse06_gap_eV": 1.4, "r2scan_rvv10_gap_without_spin_orbit_coupling_eV": 1.0, "spin_orbit_coupling_included": true, "bare_ionisation_energy_eV": 5.4, "bare_electron_affinity_eV": 4.0}, "film": {"formula": "As2Te3", "space_group": "C2/m", "lattice_lengths_A": [14.653, 4.022, 10.022], "face": "(100)", "cells_in_the_ending": 1, "outer_planes_before_relaxing": "Te, AsTe at 1.3 Å, AsTe at 2.6 Å", "on_the_relaxed_bare_face": "each element's outermost atom lies at a depth of 0.0 Å for Te and 1.2 Å for As", "note": "The lattice lengths are the unstrained crystal's, and the bare levels the strained film's.", "hse06_gap_eV": 0.67, "r2scan_rvv10_gap_without_spin_orbit_coupling_eV": 0.57, "spin_orbit_coupling_included": true, "bare_ionisation_energy_eV": 4.78, "bare_electron_affinity_eV": 4.12}, "fit": "3 cells of As₂Te₃(100) on 12 of MoSe₂(0001), with [001] along [1-210], in 113.9 Å² and 264 atoms; the film is strained by −0.9% and −5.0% in the plane and +2.3% along its normal", "values": {"valence_offset_eV": 0.48, "conduction_offset_eV": -0.25, "work_of_separation_J_per_m2": 0.21, "shortest_distance_across_A": 3.47, "interface_dipole_eV": -0.13, "alignment": "straddling (type I), with the lower conduction edge in As₂Te₃ and the higher valence edge in As₂Te₃"}, "standard_errors": {}, "definitions": {"valence_offset_eV": "The film's valence edge less the substrate's.", "conduction_offset_eV": "The film's conduction edge less the substrate's.", "work_of_separation_J_per_m2": "The energy to part the interface into two relaxed slabs, with the film still strained.", "shortest_distance_across_A": "The shortest distance between an atom of the substrate and one of the film.", "interface_dipole_eV": "How far joining raises the film's levels against the substrate's, from where a common vacuum level puts them."}, "search": ["the learned potential PET-MAD, with D3's dispersion, relaxed 32 placings, and has a work of separation of 0.21 J/m² for this one", "MoSe₂ ends, before relaxing and in one cell of its face, in Se, Mo at 1.7 Å", "As₂Te₃ ends, before relaxing and in one cell of its face, in Te, AsTe at 1.3 Å, AsTe at 2.6 Å"], "other_endings": [], "bonding": "shortest distance across 3.47 Å (Te–Se, the film's atom first); contacts within 1.17 times their covalent radii and 0.7 Å of both atoms' shortest: none", "structure": {"cell_A": [[-4.965, -8.6, 0.0], [9.93, -5.733, 0.0], [0.0, 0.0, 69.12]], "symbols": "Se Mo Se Se Mo Se Se Mo Se Se Mo Se Se Mo Se Se Mo Se Se Mo Se Se Mo Se Se Mo Se Se Mo Se Se Mo Se Se Mo Se Se Mo Se Se Mo Se Se Mo Se Se Mo Se Se Mo Se Se Mo Se Se Mo Se Se Mo Se Se Mo Se Se Mo Se Se Mo Se Se Mo Se Se Mo Se Se Mo Se Se Mo Se Se Mo Se Se Mo Se Se Mo Se Se Mo Se Se Mo Se Se Mo Se Se Mo Se Se Mo Se Se Mo Se Se Mo Se Se Mo Se Se Mo Se Se Mo Se Se Mo Se Se Mo Se Se Mo Se Se Mo Se Se Mo Se Se Mo Se Se Mo Se Se Mo Se Te As Te As Te Te As Te As Te Te As Te As Te Te As Te As Te Te As Te As Te Te As Te As Te Te As Te As Te Te As Te As Te Te As Te As Te Te As Te As Te Te As Te As Te Te As Te As Te Te As Te As Te Te As Te As Te Te As Te As Te Te As Te As Te Te As Te As Te Te As Te As Te Te As Te As Te Te As Te As Te Te As Te As Te Te As Te As Te Te As Te As Te Te As Te As Te", "substrate_atoms": 144, "positions_from_the_learned_potential_A": [[0.0, -7.64, 6.93], [-1.65, -6.69, 8.59], [0.0, -7.65, 10.24], [-1.66, -6.69, 13.52], [-0.0, -7.64, 15.18], [-1.66, -6.69, 16.84], [-0.0, -7.64, 20.09], [-1.66, -6.69, 21.74], [-0.0, -7.64, 23.4], [-1.64, -6.69, 26.69], [0.0, -7.65, 28.36], [-1.66, -6.69, 30.0], [-1.65, -4.78, 6.93], [6.62, -9.56, 8.59], [-1.65, -4.78, 10.24], [6.62, -9.56, 13.52], [-1.66, -4.78, 15.18], [6.62, -9.56, 16.84], [-1.66, -4.78, 20.09], [6.62, -9.56, 21.74], [-1.66, -4.78, 23.4], [6.63, -9.56, 26.68], [-1.65, -4.78, 28.35], [6.62, -9.56, 30.0], [4.97, -10.51, 6.93], [3.31, -9.56, 8.59], [4.97, -10.51, 10.24], [3.31, -9.56, 13.52], [4.96, -10.51, 15.18], [3.31, -9.56, 16.84], [4.96, -10.51, 20.09], [3.31, -9.56, 21.74], [4.96, -10.51, 23.4], [3.31, -9.55, 26.69], [4.97, -10.51, 28.34], [3.32, -9.57, 30.01], [3.31, -7.64, 6.93], [1.66, -6.69, 8.59], [3.31, -7.65, 10.24], [1.66, -6.69, 13.52], [3.31, -7.64, 15.18], [1.66, -6.69, 16.84], [3.31, -7.64, 20.09], [1.66, -6.69, 21.74], [3.31, -7.64, 23.4], [1.66, -6.69, 26.71], [3.31, -7.65, 28.36], [1.66, -6.69, 30.02], [1.66, -4.78, 6.93], [0.0, -3.82, 8.59], [1.66, -4.78, 10.24], [-0.0, -3.82, 13.52], [1.66, -4.78, 15.18], [-0.0, -3.82, 16.84], [1.66, -4.78, 20.09], [-0.0, -3.82, 21.74], [1.66, -4.78, 23.4], [0.01, -3.84, 26.69], [1.66, -4.78, 28.36], [0.0, -3.81, 30.0], [0.0, -1.91, 6.93], [8.28, -6.69, 8.59], [0.0, -1.91, 10.24], [8.27, -6.69, 13.52], [-0.0, -1.91, 15.18], [8.27, -6.69, 16.84], [-0.0, -1.91, 20.09], [8.27, -6.69, 21.74], [-0.0, -1.91, 23.4], [8.27, -6.7, 26.66], [-0.0, -1.93, 28.31], [8.28, -6.7, 29.95], [6.62, -7.64, 6.93], [4.97, -6.69, 8.59], [6.62, -7.65, 10.24], [4.96, -6.69, 13.52], [6.62, -7.64, 15.18], [4.96, -6.69, 16.84], [6.62, -7.64, 20.09], [4.96, -6.69, 21.74], [6.62, -7.64, 23.4], [4.95, -6.69, 26.69], [6.61, -7.65, 28.33], [4.98, -6.69, 30.0], [4.97, -4.78, 6.93], [3.31, -3.82, 8.59], [4.97, -4.78, 10.24], [3.31, -3.82, 13.52], [4.96, -4.78, 15.18], [3.31, -3.82, 16.84], [4.96, -4.78, 20.09], [3.31, -3.82, 21.74], [4.96, -4.78, 23.4], [3.31, -3.83, 26.7], [4.97, -4.79, 28.34], [3.32, -3.82, 30.0], [-1.65, -10.51, 6.93], [-3.31, -9.56, 8.59], [3.31, -1.91, 10.24], [1.66, -0.96, 13.52], [-1.66, -10.51, 15.18], [1.66, -0.96, 16.84], [-1.66, -10.51, 20.09], [1.66, -0.96, 21.74], [-1.66, -10.51, 23.4], [-3.3, -9.56, 26.68], [3.32, -1.92, 28.35], [1.63, -0.95, 29.95], [-3.31, -7.64, 6.93], [4.97, -12.42, 8.59], [-3.31, -7.65, 10.24], [4.96, -12.42, 13.52], [-3.31, -7.64, 15.18], [4.96, -12.42, 16.84], [-3.31, -7.64, 20.09], [4.96, -12.42, 21.74], [-3.31, -7.64, 23.4], [4.98, -12.41, 26.66], [-3.31, -7.63, 28.32], [4.97, -12.42, 29.97], [3.31, -13.38, 6.93], [1.66, -12.42, 8.59], [8.28, -4.78, 10.24], [6.62, -3.82, 13.52], [3.31, -13.38, 15.18], [6.62, -3.82, 16.84], [3.31, -13.38, 20.09], [6.62, -3.82, 21.74], [3.31, -13.38, 23.4], [1.65, -12.42, 26.68], [3.33, -13.39, 28.31], [6.65, -3.84, 29.95], [1.66, -10.51, 6.93], [0.0, -9.56, 8.59], [1.66, -10.51, 10.24], [-0.0, -9.56, 13.52], [1.66, -10.51, 15.18], [-0.0, -9.56, 16.84], [1.66, -10.51, 20.09], [-0.0, -9.56, 21.74], [1.66, -10.51, 23.4], [0.0, -9.55, 26.7], [1.66, -10.51, 28.34], [0.0, -9.57, 30.01], [1.92, -10.11, 62.19], [-0.46, -10.42, 60.99], [5.24, -8.2, 60.69], [2.71, -8.76, 59.58], [5.06, -4.69, 59.21], [3.41, -11.37, 58.6], [2.47, -5.36, 58.18], [3.25, -7.82, 57.08], [5.65, -3.67, 56.85], [3.28, -3.93, 55.6], [3.78, -10.75, 54.6], [1.4, -11.02, 53.35], [3.81, -6.86, 53.15], [4.6, -9.3, 52.06], [6.99, -5.17, 51.74], [2.01, -9.98, 51.0], [4.4, -5.84, 50.67], [5.19, -8.28, 49.57], [2.63, -12.72, 49.38], [5.23, -4.38, 48.13], [2.42, -9.29, 47.13], [0.04, -9.56, 45.88], [5.76, -7.31, 45.68], [3.24, -7.84, 44.59], [5.63, -3.7, 44.26], [3.96, -10.43, 43.52], [3.04, -4.38, 43.19], [3.83, -6.82, 42.1], [1.27, -11.26, 41.91], [3.86, -2.92, 40.65], [4.36, -9.74, 39.65], [1.97, -10.06, 38.46], [4.34, -5.95, 38.24], [5.16, -8.36, 37.09], [2.56, -12.86, 36.74], [2.55, -9.05, 36.1], [4.92, -4.95, 35.72], [5.7, -7.4, 34.57], [3.12, -11.86, 34.36], [5.65, -3.58, 33.23], [5.23, -12.02, 62.19], [2.85, -12.33, 60.99], [-1.38, -4.38, 60.69], [6.02, -10.67, 59.58], [8.37, -6.6, 59.21], [-3.21, -7.55, 58.6], [5.78, -7.27, 58.18], [6.56, -9.73, 57.08], [8.96, -5.58, 56.85], [6.59, -5.84, 55.6], [-2.84, -6.93, 54.6], [4.71, -12.93, 53.35], [7.12, -8.77, 53.15], [-2.02, -5.48, 52.06], [0.37, -1.35, 51.74], [5.32, -11.89, 51.0], [7.71, -7.76, 50.67], [-1.43, -4.46, 49.57], [-3.99, -8.9, 49.38], [8.54, -6.29, 48.13], [5.73, -11.2, 47.13], [3.35, -11.47, 45.88], [-0.86, -3.49, 45.68], [6.55, -9.75, 44.59], [8.94, -5.62, 44.26], [-2.66, -6.61, 43.52], [6.35, -6.29, 43.19], [7.14, -8.73, 42.1], [4.58, -13.17, 41.91], [7.17, -4.83, 40.65], [-2.26, -5.92, 39.65], [5.28, -11.97, 38.46], [7.66, -7.84, 38.22], [-1.46, -4.54, 37.09], [-4.06, -9.04, 36.74], [5.86, -10.96, 36.09], [8.23, -6.86, 35.7], [-0.91, -3.59, 34.57], [-3.48, -8.05, 34.36], [9.02, -5.49, 33.19], [-1.39, -8.2, 62.19], [-3.77, -8.5, 60.99], [1.93, -6.29, 60.69], [-0.6, -6.85, 59.58], [1.75, -2.78, 59.21], [0.1, -9.46, 58.6], [-0.84, -3.45, 58.18], [-0.06, -5.91, 57.08], [2.34, -1.76, 56.85], [-0.03, -2.02, 55.6], [0.47, -8.84, 54.6], [-1.91, -9.11, 53.35], [0.5, -4.95, 53.15], [1.29, -7.39, 52.06], [3.68, -3.26, 51.74], [-1.3, -8.07, 51.0], [1.09, -3.93, 50.67], [1.88, -6.37, 49.57], [-0.68, -10.81, 49.38], [1.92, -2.47, 48.13], [-0.89, -7.38, 47.13], [-3.27, -7.65, 45.88], [2.45, -5.4, 45.68], [-0.07, -5.93, 44.59], [2.32, -1.79, 44.26], [0.65, -8.52, 43.52], [-0.27, -2.47, 43.19], [0.52, -4.91, 42.1], [-2.04, -9.35, 41.91], [0.55, -1.01, 40.65], [1.05, -7.83, 39.65], [-1.34, -8.15, 38.46], [1.03, -4.03, 38.24], [1.85, -6.45, 37.1], [-0.76, -10.97, 36.8], [-0.76, -7.14, 36.1], [1.61, -3.04, 35.72], [2.4, -5.5, 34.58], [-0.18, -9.95, 34.43], [2.42, -1.71, 33.23]], "relaxed_positions_A": [[0.0, -7.64, 6.93], [-1.65, -6.69, 8.59], [0.0, -7.65, 10.24], [-1.66, -6.69, 13.52], [0.0, -7.64, 15.18], [-1.66, -6.69, 16.84], [0.0, -7.64, 20.09], [-1.66, -6.69, 21.74], [0.0, -7.64, 23.4], [-1.64, -6.69, 26.66], [0.0, -7.65, 28.34], [-1.66, -6.69, 29.98], [-1.65, -4.78, 6.93], [6.62, -9.56, 8.59], [-1.65, -4.78, 10.24], [6.62, -9.56, 13.52], [-1.66, -4.78, 15.18], [6.62, -9.56, 16.84], [-1.66, -4.78, 20.09], [6.62, -9.56, 21.74], [-1.66, -4.78, 23.4], [6.62, -9.56, 26.66], [-1.65, -4.78, 28.32], [6.62, -9.56, 29.97], [4.97, -10.51, 6.93], [3.31, -9.56, 8.59], [4.97, -10.51, 10.24], [3.31, -9.56, 13.52], [4.96, -10.51, 15.18], [3.31, -9.56, 16.84], [4.96, -10.51, 20.09], [3.31, -9.56, 21.74], [4.96, -10.51, 23.4], [3.31, -9.55, 26.67], [4.96, -10.51, 28.31], [3.32, -9.56, 29.99], [3.31, -7.64, 6.93], [1.66, -6.69, 8.59], [3.31, -7.65, 10.24], [1.66, -6.69, 13.52], [3.31, -7.64, 15.18], [1.66, -6.69, 16.84], [3.31, -7.64, 20.09], [1.66, -6.69, 21.74], [3.31, -7.64, 23.4], [1.66, -6.69, 26.68], [3.31, -7.65, 28.34], [1.66, -6.69, 30.0], [1.66, -4.78, 6.93], [0.0, -3.82, 8.59], [1.66, -4.78, 10.24], [0.0, -3.82, 13.52], [1.66, -4.78, 15.18], [0.0, -3.82, 16.84], [1.66, -4.78, 20.09], [0.0, -3.82, 21.74], [1.66, -4.78, 23.4], [0.01, -3.84, 26.66], [1.66, -4.78, 28.33], [-0.0, -3.82, 29.98], [0.0, -1.91, 6.93], [8.28, -6.69, 8.59], [0.0, -1.91, 10.24], [8.27, -6.69, 13.52], [0.0, -1.91, 15.18], [8.27, -6.69, 16.84], [0.0, -1.91, 20.09], [8.27, -6.69, 21.74], [0.0, -1.91, 23.4], [8.27, -6.7, 26.64], [-0.0, -1.92, 28.3], [8.27, -6.71, 29.94], [6.62, -7.64, 6.93], [4.97, -6.69, 8.59], [6.62, -7.65, 10.24], [4.96, -6.69, 13.52], [6.62, -7.64, 15.18], [4.96, -6.69, 16.84], [6.62, -7.64, 20.09], [4.96, -6.69, 21.74], [6.62, -7.64, 23.4], [4.95, -6.69, 26.66], [6.62, -7.65, 28.3], [4.97, -6.69, 29.99], [4.97, -4.78, 6.93], [3.31, -3.82, 8.59], [4.97, -4.78, 10.24], [3.31, -3.82, 13.52], [4.96, -4.78, 15.18], [3.31, -3.82, 16.84], [4.96, -4.78, 20.09], [3.31, -3.82, 21.74], [4.96, -4.78, 23.4], [3.31, -3.83, 26.68], [4.97, -4.78, 28.32], [3.32, -3.83, 29.99], [-1.65, -10.51, 6.93], [-3.31, -9.56, 8.59], [3.31, -1.91, 10.24], [1.66, -0.96, 13.52], [-1.66, -10.51, 15.18], [1.66, -0.96, 16.84], [-1.66, -10.51, 20.09], [1.66, -0.96, 21.74], [-1.66, -10.51, 23.4], [-3.3, -9.56, 26.65], [3.31, -1.91, 28.33], [1.64, -0.95, 29.95], [-3.31, -7.64, 6.93], [4.97, -12.42, 8.59], [-3.31, -7.65, 10.24], [4.96, -12.42, 13.52], [-3.31, -7.64, 15.18], [4.96, -12.42, 16.84], [-3.31, -7.64, 20.09], [4.96, -12.42, 21.74], [-3.31, -7.64, 23.4], [4.97, -12.42, 26.64], [-3.31, -7.64, 28.3], [4.97, -12.42, 29.96], [3.31, -13.38, 6.93], [1.66, -12.42, 8.59], [8.28, -4.78, 10.24], [6.62, -3.82, 13.52], [3.31, -13.38, 15.18], [6.62, -3.82, 16.84], [3.31, -13.38, 20.09], [6.62, -3.82, 21.74], [3.31, -13.38, 23.4], [1.66, -12.42, 26.66], [3.33, -13.39, 28.29], [6.66, -3.84, 29.95], [1.66, -10.51, 6.93], [0.0, -9.56, 8.59], [1.66, -10.51, 10.24], [0.0, -9.56, 13.52], [1.66, -10.51, 15.18], [0.0, -9.56, 16.84], [1.66, -10.51, 20.09], [0.0, -9.56, 21.74], [1.66, -10.51, 23.4], [0.0, -9.56, 26.68], [1.66, -10.52, 28.33], [0.0, -9.56, 30.0], [1.93, -10.1, 62.14], [-0.45, -10.41, 60.95], [5.24, -8.19, 60.64], [2.71, -8.75, 59.54], [5.07, -4.68, 59.17], [3.41, -11.36, 58.56], [2.47, -5.35, 58.14], [3.26, -7.82, 57.03], [5.65, -3.67, 56.81], [3.28, -3.93, 55.56], [3.78, -10.75, 54.56], [1.41, -11.02, 53.31], [3.81, -6.86, 53.11], [4.61, -9.3, 52.02], [6.99, -5.16, 51.7], [2.01, -9.98, 50.95], [4.41, -5.84, 50.63], [5.2, -8.28, 49.53], [2.64, -12.72, 49.34], [5.23, -4.38, 48.08], [2.42, -9.29, 47.09], [0.04, -9.55, 45.83], [5.76, -7.3, 45.64], [3.24, -7.84, 44.54], [5.63, -3.7, 44.22], [3.96, -10.42, 43.48], [3.04, -4.38, 43.15], [3.83, -6.81, 42.06], [1.27, -11.25, 41.86], [3.87, -2.91, 40.61], [4.37, -9.73, 39.61], [1.97, -10.05, 38.41], [4.34, -5.95, 38.23], [5.15, -8.37, 37.1], [2.55, -12.88, 36.77], [2.56, -9.04, 36.06], [4.91, -4.96, 35.72], [5.72, -7.38, 34.58], [3.12, -11.87, 34.41], [5.67, -3.57, 33.27], [5.24, -12.01, 62.14], [2.86, -12.32, 60.95], [-1.38, -4.37, 60.64], [6.02, -10.66, 59.54], [8.38, -6.6, 59.17], [-3.21, -7.54, 58.56], [5.78, -7.26, 58.14], [6.57, -9.73, 57.03], [8.96, -5.58, 56.81], [6.59, -5.84, 55.56], [-2.84, -6.93, 54.56], [4.72, -12.93, 53.31], [7.12, -8.77, 53.11], [-2.01, -5.48, 52.02], [0.37, -1.34, 51.7], [5.32, -11.89, 50.95], [7.72, -7.75, 50.63], [-1.42, -4.45, 49.53], [-3.98, -8.89, 49.34], [8.54, -6.29, 48.08], [5.73, -11.2, 47.09], [3.35, -11.46, 45.83], [-0.86, -3.48, 45.64], [6.55, -9.75, 44.54], [8.94, -5.61, 44.22], [-2.66, -6.6, 43.48], [6.35, -6.29, 43.15], [7.14, -8.72, 42.06], [4.58, -13.16, 41.86], [7.18, -4.82, 40.61], [-2.25, -5.91, 39.61], [5.29, -11.96, 38.41], [7.66, -7.85, 38.21], [-1.47, -4.55, 37.1], [-4.08, -9.06, 36.77], [5.87, -10.95, 36.05], [8.22, -6.87, 35.7], [-0.9, -3.57, 34.58], [-3.49, -8.05, 34.41], [9.02, -5.5, 33.23], [-1.38, -8.19, 62.14], [-3.76, -8.5, 60.95], [1.93, -6.28, 60.64], [-0.6, -6.84, 59.54], [1.76, -2.77, 59.17], [0.1, -9.45, 58.56], [-0.84, -3.44, 58.14], [-0.05, -5.91, 57.03], [2.34, -1.76, 56.81], [-0.03, -2.02, 55.56], [0.47, -8.84, 54.56], [-1.9, -9.1, 53.31], [0.5, -4.94, 53.11], [1.3, -7.39, 52.02], [3.68, -3.25, 51.7], [-1.3, -8.06, 50.95], [1.1, -3.93, 50.63], [1.89, -6.37, 49.53], [-0.67, -10.81, 49.34], [1.92, -2.46, 48.08], [-0.89, -7.37, 47.09], [-3.27, -7.64, 45.83], [2.45, -5.39, 45.64], [-0.07, -5.92, 44.54], [2.32, -1.79, 44.22], [0.65, -8.51, 43.48], [-0.27, -2.47, 43.15], [0.52, -4.9, 42.06], [-2.04, -9.34, 41.86], [0.56, -1.0, 40.61], [1.06, -7.82, 39.61], [-1.34, -8.14, 38.41], [1.03, -4.04, 38.22], [1.84, -6.46, 37.1], [-0.77, -10.98, 36.83], [-0.75, -7.13, 36.06], [1.61, -3.05, 35.72], [2.41, -5.48, 34.59], [-0.18, -9.95, 34.48], [2.43, -1.69, 33.26]], "largest_force_eV_per_A": 0.039}, "run_times": ["structure search with the learned potential PET-MAD and D3 (264 atoms): 326 s on 16 vCPUs (AMD EPYC).", "r²SCAN+rVV10 potentials and edges of a bulk crystal in our DFT code, 2 runs (6 to 10 atoms): 5 to 6 s each on 16 vCPUs (AMD EPYC).", "HSE06 band edges of a bulk crystal in our DFT code, 2 runs (6 to 10 atoms): 9 to 19 s each on 16 vCPUs (AMD EPYC).", "r²SCAN+rVV10 relaxation of a slab in our DFT code (264 atoms): 774 s on 60 vCPUs (AMD EPYC).", "r²SCAN+rVV10 single point of a slab in our DFT code (264 atoms): 323 s on 60 vCPUs (AMD EPYC).", "r²SCAN+rVV10 relaxation of a slab in our DFT code, 2 runs (120 to 144 atoms): 118 to 195 s each on 16 vCPUs (AMD EPYC).", "r²SCAN+rVV10 single point of a slab in our DFT code, 2 runs (120 to 144 atoms): 134 to 138 s each on 16 vCPUs (AMD EPYC, Intel Xeon).", "r²SCAN+rVV10 relaxation of a slab in our DFT code, with no result as it stopped with an error, 2 runs: 523 to 575 s each on 16 vCPUs (Intel Xeon).", "r²SCAN+rVV10 single point of a slab in our DFT code, with no result as it stopped with an error, 2 runs: 382 to 499 s each on 16 vCPUs (AMD EPYC)."]}